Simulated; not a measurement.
{"series": "Adsorption of F on bixbyite In₂O₃(111)", "what_changes": "how the surface is ended", "about": "These values are gathered from the members' own records, and the series may have further members that aren't given here. A pair of members is compared in the methods that have both. The methods disagree on it if two put it in opposite orders, each by more than any stated margin, and it's otherwise too close to tell if one is within that margin. Signs are counted likewise. A percentage is null where the mean size is within the margin. Agreement between methods doesn't show that they're right.", "quantities": [{"quantity": "adsorption energy, in eV", "methods_and_checks": ["Plane-wave PAW DFT, with one adsorbate in a periodic slab's cell. A learned potential proposed the poses, r²SCAN+rVV10 relaxed the best, and the other functionals took its lowest structure, which they relaxed again on metals and left as it was elsewhere, so another form may be lower in them. Each value is for the lowest structure found in which the adsorbate stays whole, counted from the clean slab and the free adsorbate, and is negative for binding. A member that reacted in every start, or in effect in its lowest structure, is missing. Reactions weren't searched for and no barrier was calculated, so a member with no remark on a lower product may be only metastable too. Members can also differ in their cell, as each one's coverage shows, and unlike surfaces in their slab's thickness and in how fully they're ended."], "members": [{"member": "bare bixbyite In₂O₃(111)", "note": "0.6 per nm²; F bonded to the surface's In at 2.22 Å; its class is unchecked against measurements", "r²SCAN+rVV10": -2.92, "rev-vdW-DF2": -2.91, "RPBE-D3": -2.61, "HSE06-D3": -2.56, "ωB97M-V": -2.68}, {"member": "fluorinated bixbyite In₂O₃(111), with 3.4 bridging F per nm²", "note": "0.6 per nm²; F bonded to the surface's In at 2.36 Å; this state may have a partly filled band, so its energy may depend more than usual on the coverage; its class is unchecked against measurements; its own record has a doubt", "r²SCAN+rVV10": -2.29, "rev-vdW-DF2": -2.52, "RPBE-D3": -2.13, "HSE06-D3": -1.37}, {"member": "fluorinated bixbyite In₂O₃(111), with 10.1 F per nm²", "note": "0.6 per nm²; F bonded to the surface's In at 2.07 Å, with 1 In–O bond of the slab opened; its class is unchecked against measurements; its own record has a doubt", "r²SCAN+rVV10": -1.88, "rev-vdW-DF2": -1.99, "RPBE-D3": -1.72, "HSE06-D3": -1.33}, {"member": "hydroxylated bixbyite In₂O₃(111), with 3.4 bridging OH per nm²", "note": "0.6 per nm²; F bonded to the surface's In at 2.04 Å, hydrogen-bonded; its class is unchecked against measurements; its own record has a doubt", "r²SCAN+rVV10": -2.36, "rev-vdW-DF2": -2.61, "RPBE-D3": -2.27, "HSE06-D3": -1.56}], "agreement": {"margin": 0.05, "all methods": {"on_each_member's_sign": {"agree": 4, "disagree": 0}, "on_each_pair's_order": {"agree": 5, "disagree": 0, "too_close_to_tell": 1}}, "rev-vdW-DF2 against r²SCAN+rVV10": {"on_each_member's_sign": {"agree": 4, "disagree": 0}, "on_each_pair's_order": {"agree": 6, "disagree": 0}, "mean_difference": -0.145, "mean_absolute_difference_as_percent_of_the_mean_size": 6.3, "mean_absolute_difference_in_changes_between_members_as_percent_of_their_mean_size": 28.2}, "RPBE-D3 against r²SCAN+rVV10": {"on_each_member's_sign": {"agree": 4, "disagree": 0}, "on_each_pair's_order": {"agree": 6, "disagree": 0}, "mean_difference": 0.18, "mean_absolute_difference_as_percent_of_the_mean_size": 7.6, "mean_absolute_difference_in_changes_between_members_as_percent_of_their_mean_size": 20.7}, "HSE06-D3 against r²SCAN+rVV10": {"on_each_member's_sign": {"agree": 4, "disagree": 0}, "on_each_pair's_order": {"agree": 5, "disagree": 0, "too_close_to_tell": 1}, "mean_difference": 0.657, "mean_absolute_difference_as_percent_of_the_mean_size": 27.8, "mean_absolute_difference_in_changes_between_members_as_percent_of_their_mean_size": 60.5}}}]}